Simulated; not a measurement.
{"formula": "Rb5GdCr4O16", "space_group": "P2/m", "property": "magnetic ground state among collinear orders", "method": {"name": "r²SCAN", "program": "dft", "known_error": "On compounds whose moments are Gd's in our tests, it told rightly whether a magnet has a net moment or is an antiferromagnet in 74 of 88, and gave a net moment to 14 of the 68 antiferromagnets. Its competing phases and elements may have used any of our builds. Put on one zero, their energies agreed within 0.13 meV per atom in nine of ten, but about one magnetic run in fifty ended in another state."}, "notes": ["The moments are spins alone, and a site's is that within a sphere whose radius is about 0.4 of its atom's shortest bond.", "The gap in r²SCAN is typically 20 to 30% too narrow, by our tests."], "caution": "Some of these results are doubtful; see the notes after them.", "structure": {"cell": {"a": 8.018, "b": 5.869, "c": 9.696, "beta": 109.68}, "sites": [["Rb", "1a", 0, 0, 0], ["Rb", "2m", 0.4073, 0, 0.8032], ["Rb", "2n", 0.122, 0.5, 0.7079], ["Gd", "1h", 0.5, 0.5, 0.5], ["Cr", "2m", 0.2095, 0, 0.3989], ["Cr", "2n", 0.2999, 0.5, 0.1035], ["O", "2m", -0.0048, 0, 0.3257], ["O", "2m", 0.2945, 0, 0.272], ["O", "2n", 0.1274, 0.5, 0.1543], ["O", "2n", 0.4824, 0.5, 0.2568], ["O", "4o", 0.2802, 0.2353, 0.5002], ["O", "4o", 0.2981, 0.2762, 0.0034]], "relaxed_in": "r²SCAN", "starting_structure": "a guess, made by putting other elements into another crystal's structure, and relaxing or resizing it with learned potentials"}, "values": {"magnetic_order": "ferromagnetic", "kind_of_order_is_decided_in_this_method": false, "net_moment_μB_per_formula_unit": 7.0, "magnetisation_T": 0.19, "site_moments_μB": {"Gd": 6.87}}, "ground_state": {"method": "r²SCAN", "program": "dft", "energy_above_hull_meV_per_atom": 0}, "notes_on_the_results": {"notes": ["The lowest orders that were compared lie within 1 meV per magnetic atom of each other, so in this method the crystal would order only below about 10 K, if at all, unless other pairs of spins couple more strongly.", "The magnetic order is undecided, since the lowest states are too close to rank with confidence. One of them has opposed spins and no net moment, and the values are for another.", "This is the lowest state found from eight collinear starts. With the full k-points, and relaxed only where that promised a gain, the best other state, in which the share of Gd–Gd pairs that are opposed is all at 5.87 Å, all at 8.02 Å and none at 9.70 Å, lies within 0.1 meV per Gd of it."]}}